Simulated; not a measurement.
{"formula": "Na3MnH8", "space_group": "I-42m", "property": "magnetic ground state among collinear orders", "method": {"name": "r²SCAN", "program": "dft", "known_error": "On insulators without a U in our tests, it told rightly whether a magnet has a net moment or is an antiferromagnet in 124 of 135, missed measured ordered moments by 0.4 μB on average, and gave an order to 9 of 22 that really have none. Its competing phases and elements may have used any of our builds. Put on one zero, their energies agreed within 0.13 meV per atom in nine of ten, but about one magnetic run in fifty ended in another state."}, "notes": ["The gap in r²SCAN is typically 20 to 30% too narrow, by our tests."], "structure": {"cell": {"a": 5.432, "c": 7.126}, "sites": [["Na", "2a", 0, 0, 0], ["Na", "4d", 0, 0.5, 0.25], ["Mn", "2b", 0, 0, 0.5], ["H", "8i", 0.1134, 0.1134, 0.3217], ["H", "8i", 0.202, 0.202, 0.551]], "relaxed_in": "r²SCAN", "starting_structure": "a guess, made by putting other elements into another crystal's structure, and relaxing or resizing it with learned potentials"}, "values": {"magnetic_order": "none", "kind_of_order_is_decided_in_this_method": true, "net_moment_μB_per_formula_unit": 0.0}, "ground_state": {"method": "r²SCAN", "program": "dft", "energy_above_hull_meV_per_atom": 4}, "notes_on_the_results": {"notes": ["The crystal's relaxation began in space group C2 with 12 atoms in the primitive cell, and ended within 0.03 Å of the higher symmetry of space group I-42m.", "No moments survive from a start with parallel spins."]}}